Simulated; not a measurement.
{"formula": "Hf10C9", "space_group": "C2/c", "property": "orbital make-up of the electronic states", "method": {"name": "r²SCAN, with Löwdin's projections of the states", "program": "our DFT code", "known_error": "In our tests on 61 crystals, our DFT code and VASP agreed within 0.05 eV on a centre and 1 point on a share nine times in ten, but another choice of orbitals often changes a share by 10 to 60% of itself, and typically moves a centre by 0.1 eV, or by 0.3 for an early metal's d and 0.7 for a metal's p."}, "notes": ["Our DFT code projects the states on free atoms' orbitals, made orthogonal by Löwdin's method, and our own script averages over energy, so counts and shares are approximate.", "A shell's centre is the mean energy of the middle 80% of its filled states, over all its element's atoms, and its marks are the means around their 10% and 90% points. Its count includes its share of the bonds, so a formally empty shell has one too.", "Energies are from the Fermi level, and states are counted down to −17 eV. A shell may have gaps between its marks, so its centre is a mean and needn't be a level. Weight in a distant band can pull a mark far out, and the centre too.", "Densities of states are of both spins, and are converged to about 5%, except beside narrow peaks and in dips. Those at the Fermi level are averaged over about 0.1 eV, so beside a steep edge they take in its tail.", "The rest of the states lies in shells that aren't named, such as most elements' outer s, or in no orbital, as between the atoms. Most metals' empty p shells aren't projected on, so their neighbours' counts and shares take in part of that weight.", "These states are calculated without spin–orbit coupling, which would split Hf 5d."], "structure": {"cell": {"a": 16.06, "b": 6.578, "c": 10.879, "beta": 119.46}, "sites": [["Hf", "8f", 0.0521, 0.1341, 0.1449], ["Hf", "8f", 0.0525, 0.3837, 0.6486], ["Hf", "8f", 0.1491, 0.3724, 0.4474], ["Hf", "8f", 0.1556, 0.1232, 0.9559], ["Hf", "8f", 0.2477, 0.1246, 0.7497], ["C", "4e", 0, 0.3761, 0.25], ["C", "8f", 0.0993, 0.1241, 0.5502], ["C", "8f", 0.0984, 0.3737, 0.0508], ["C", "8f", 0.1985, 0.1226, 0.3499], ["C", "8f", 0.2008, 0.3737, 0.8518]], "relaxed_in": "r²SCAN", "starting_structure": "a guess, made by putting other elements into another crystal's structure, and relaxing or resizing it with learned potentials"}, "values": {"filled_shells": {"Hf 5d": {"electrons_per_atom": 2.8, "centre_eV": null, "lower_mark_eV": null, "upper_mark_eV": -1.2}, "C 2p": {"electrons_per_atom": 3.4, "centre_eV": -3.09, "lower_mark_eV": -5.0, "upper_mark_eV": -1.6}}, "states_at_the_fermi_level_per_eV_per_atom": 0.2, "mean_states_per_eV_per_atom_in_ranges_from_the_fermi_level": {"−1.5 to 0 eV": 0.23, "−0.3 to 0 eV": 0.17, "0 to 0.3 eV": 0.18, "0 to 1.5 eV": 0.21}, "shares_at_the_fermi_level_percent": {"Hf 5d": 73, "C 2p": 24, "the rest": 4}, "states_at_the_fermi_level_per_eV_per_atom_of_its_element": {"Hf 5d": 0.27, "C 2p": 0.099}}, "ground_state": {"method": "r²SCAN", "program": "our DFT code", "energy_above_hull_meV_per_atom": 0, "magnetic_order": "none"}, "notes_on_the_results": {"notes": ["Part of Hf 5d lies far down, among the s bands, which pull its lower mark down to −10.0 eV, and can pull its centre too, which comes out at −3.67 eV, so neither is given as a value.", "Within 1.5 eV of the Fermi level the density of states, per eV and atom and averaged over about 0.1 eV, is highest (0.44) at −0.95 eV. Within 1.5 eV of the Fermi level it is lowest (0.11) at −0.50 eV."]}, "run_times": {"this_property": ["Our DFT code, r²SCAN single point with density of states (38 atoms, 7×7×7 k-mesh, 12×12×12 k-mesh for the density of states): 16 min on 16 vCPUs (AMD EPYC)."]}}